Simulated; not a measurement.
{"material": "C2/m TaAs₂(20-1) on Cmcm KCuO₂(010)", "family": "metals on semiconductors and insulators", "design": {"substrate": "KCuO2", "film": "TaAs2", "fit": 1}, "method": "One abrupt interface between two stoichiometric slabs in vacuum, at 0 K, with the film strained to the substrate. Indices are on the axes of each space group's standard setting. Each crystal was relaxed beforehand in r²SCAN+rVV10 in VASP. The learned potential PET-MAD ranked its faces and endings, and with D3 chose the arrangement, and but for magnetic metals and some other magnets set the film's thinning and inner displacements and each slab's far face, which DFT holds as they are. r²SCAN+rVV10 in our DFT code (PAW, 480 eV, dipole correction) relaxed up to 6 Å on each side of the interface, and the same atoms of each slab alone, for up to three pairs of endings. The values are those of the pair with the highest work of separation less the cost of its two cuts, which is the potential's less what the bare slabs gain in DFT. Band edges are those of the unstrained bulk crystals in HSE06, plus any spin–orbit shift from r²SCAN in VASP, lined up by the atoms' potentials in each slab's middle, and followed to the interface along any field there.", "check_against_measurements": {"summary": "The barriers were compared with published measurements on 249 pairs, whatever face was measured and with a pair's two barriers related by its measured gap, and were 0.45 eV off for electrons and 0.53 for holes (root mean square), with the largest misses on wide gaps. Their differences between two substrates under one metal beat predicting none, though for electrons only narrowly without the gaps of over 5 eV, but those between two metals on one substrate didn't: they were 0.44 eV off against 0.38, though 70% of those measured at 0.2 eV or more had the right sign. The works were compared with those of 62 pairs, mostly from liquid drops on ceramics or glass and then raised by 28% (the median by which the solid metals' calculated surface energies exceed their liquids' measured surface tensions), and were 0.76 J/m² too high on average, most of all on nitrides, SiC and diamond, and their differences were worse than predicting none (1.04 against 0.54 J/m²). The dipole is unchecked. Where two metals' barriers were calculated to differ by 0.65 eV or more, the measured difference was typically a third of that, so a ranking of metals is the calculation's, and may not hold in real contacts. The 25 electron barriers that were calculated at 0.6 eV or less, with 1.5 eV or more for holes, were 0.5 eV too low on average. About a fifth of the library was added after this comparison: most of its magnets, ordered alloys and semimetals, every crystal of over 24 atoms, and those with Pr, Nd or a noble gas. Eleven electron barriers with those metals, seven of them Cr's, were then 0.77 eV off, or 0.43 without Cr on BN, which was 2.2 eV too low. Three more were stopped unfinished.", "properties": {"electron barrier": {"bar": "missed, with an error in a change of substrate of 0.63 eV, against a bar of 0.40 and 1.31 for predicting no change", "least_change_taken_as_resolved": "0.65 eV"}, "hole barrier": {"bar": "missed, with an error in a change of substrate of 0.80 eV, against a bar of 0.40 and 1.71 for predicting no change", "least_change_taken_as_resolved": "0.8 eV"}}, "failed": {"a barrier's change between two metals on one substrate": "an error of 0.44 eV, against a bar of 0.40 and 0.38 for predicting no change", "work of separation": "an error in a change of 1.04 J/m², against a bar of 0.45 and 0.54 for predicting no change"}}, "known_limit": "Against measurements of liquid metals on crystals with a gap, this method's works of separation did worse than predicting no change. They are those of ideal, clean faces, and can be many times the measured ones, above all on diamond, SiC and nitrides. Our DFT code often warns that a k-mesh, which is shifted off Γ, lacks the crystal's symmetry. For 107 bulk crystals with that warning, the HSE06 gaps were within 0.1 eV of VASP's. Its effect on the slabs is untested.", "warnings": ["Nothing tests how far the two crystals would react in time, or whether this interface could be grown. Other faces, endings or oxygen contents can give very different values."], "caution": "Some of these results are doubtful; see the notes after them.", "substrate": {"formula": "KCuO2", "space_group": "Cmcm", "lattice_lengths_A": [4.301, 11.591, 5.406], "face": "(010)", "cells_in_the_ending": 1, "outer_planes_before_relaxing": "K, O₂ at 1.1 Å, Cu₂ at 2.3 Å", "on_the_relaxed_bare_face": "each element's outermost atom lies at a depth of 0.0 Å for K, 0.9 Å for O and 2.1 Å for Cu", "hse06_gap_eV": 2.94, "r2scan_rvv10_gap_without_spin_orbit_coupling_eV": 1.23, "spin_orbit_coupling_included": true, "bare_ionisation_energy_eV": 4.3, "bare_electron_affinity_eV": 1.36}, "film": {"formula": "TaAs2", "space_group": "C2/m", "lattice_lengths_A": [9.348, 3.406, 7.78], "face": "(20-1)", "cells_in_the_ending": 1, "outer_planes_before_relaxing": "As₂, Ta at 0.8 Å, Ta at 1.9 Å, As₂ at 2.6 Å", "on_the_relaxed_bare_face": "each element's outermost atom lies at a depth of 0.0 Å for As and 0.8 Å for Ta", "note": "The lattice lengths are the unstrained crystal's, and the bare levels the strained film's.", "bare_work_function_eV": 5.18}, "fit": "2 cells of TaAs₂(20-1) on 2 of KCuO₂(010), with [1-12] along [10-1], in 46.5 Å² and 100 atoms; the film is strained by +2.0% and −1.6% in the plane and +0.1% along its normal", "values": {"electron_barrier_eV": 1.66, "hole_barrier_eV": 1.28, "work_of_separation_J_per_m2": 0.29, "shortest_distance_across_A": 3.47, "interface_dipole_eV": 2.16}, "standard_errors": {}, "definitions": {"electron_barrier_eV": "The substrate's conduction edge less the Fermi level.", "hole_barrier_eV": "The Fermi level less the substrate's valence edge.", "work_of_separation_J_per_m2": "The energy to part the interface into two relaxed slabs, with the film still strained.", "shortest_distance_across_A": "The shortest distance between an atom of the substrate and one of the film.", "interface_dipole_eV": "How far joining raises the film's levels against the substrate's, from where a common vacuum level puts them."}, "search": ["the learned potential PET-MAD, with D3's dispersion, relaxed 32 placings, and has a work of separation of 0.47 J/m² for this one", "KCuO₂ ends, before relaxing and in one cell of its face, in K, O₂ at 1.1 Å, Cu₂ at 2.3 Å", "TaAs₂ ends, before relaxing and in one cell of its face, in As₂, Ta at 0.8 Å, Ta at 1.9 Å, As₂ at 2.6 Å"], "other_endings": [], "bonding": "shortest distance across 3.47 Å (As–K, the film's atom first); contacts within 1.17 times their covalent radii and 0.7 Å of both atoms' shortest: As–K 10.8 per nm² at 3.47–3.74 Å, Ta–K 2.2 per nm² at 3.90 Å", "structure": {"cell_A": [[4.301, 5.406, 0.0], [-4.301, 5.406, 0.0], [0.0, 0.0, 50.4]], "symbols": "K O O Cu Cu O O K K O O Cu Cu O O K K O O Cu Cu O O K K O O Cu Cu O O K K O O Cu Cu O O K K O O Cu Cu O O K K O O Cu Cu O O K K O O Cu Cu O O K As As Ta Ta As As As As Ta Ta As As As As Ta Ta As As As As Ta Ta As As As As Ta Ta As As As As Ta Ta As As", "substrate_atoms": 64, "positions_from_the_learned_potential_A": [[-2.14, 6.76, 6.91], [0.0, 2.68, 7.83], [0.01, 0.03, 7.83], [0.0, 9.46, 9.01], [0.0, 1.35, 9.08], [-0.0, 2.73, 10.26], [0.0, 5.38, 10.26], [2.16, 4.05, 11.35], [0.0, 1.35, 12.51], [-2.15, 8.08, 13.6], [-2.15, 5.43, 13.6], [2.15, 4.05, 14.8], [-2.15, 6.76, 14.86], [2.15, 2.73, 16.05], [2.15, 5.38, 16.05], [0.0, 4.05, 17.14], [-2.15, 6.76, 18.31], [0.0, 2.68, 19.4], [0.0, 0.03, 19.4], [-0.0, 9.46, 20.59], [0.0, 1.35, 20.65], [0.0, 2.73, 21.84], [0.0, 5.38, 21.84], [2.15, 4.05, 22.93], [0.01, 1.34, 24.11], [-2.16, 8.08, 25.17], [-2.14, 5.43, 25.17], [2.14, 4.05, 26.34], [-2.14, 6.76, 26.42], [2.15, 2.73, 27.58], [2.15, 5.38, 27.58], [0.01, 9.46, 28.59], [2.16, 6.76, 6.91], [0.0, 8.08, 7.83], [0.01, 5.43, 7.83], [0.0, 4.06, 9.01], [0.0, 6.76, 9.08], [-0.0, 8.14, 10.26], [0.0, 10.78, 10.26], [-2.14, 4.05, 11.35], [0.0, 6.76, 12.51], [2.15, 8.08, 13.6], [2.15, 5.43, 13.6], [-2.15, 4.05, 14.8], [2.15, 6.76, 14.86], [-2.15, 2.73, 16.05], [-2.15, 5.38, 16.05], [0.0, 9.46, 17.14], [2.15, 6.76, 18.31], [0.0, 8.08, 19.4], [0.0, 5.43, 19.4], [-0.0, 4.05, 20.59], [0.0, 6.76, 20.65], [0.0, 8.14, 21.84], [0.0, 10.79, 21.84], [-2.15, 4.05, 22.93], [0.01, 6.76, 24.11], [2.17, 8.08, 25.17], [2.14, 5.44, 25.16], [-2.11, 4.05, 26.35], [2.16, 6.76, 26.42], [-2.1, 2.73, 27.59], [-2.1, 5.38, 27.59], [0.04, 4.06, 28.72], [-0.17, 5.96, 43.49], [1.18, 9.08, 43.3], [-0.59, 3.47, 42.61], [-0.51, 7.86, 41.58], [2.07, 7.69, 40.96], [-0.99, 5.33, 40.72], [-0.74, 7.72, 38.85], [-1.66, 2.66, 38.63], [-1.21, 5.2, 38.03], [1.0, 6.86, 36.92], [-2.85, 3.98, 36.32], [0.53, 4.34, 36.09], [0.78, 6.71, 34.25], [-2.27, 4.37, 33.99], [0.3, 4.19, 33.36], [0.37, 8.57, 32.36], [-1.42, 2.95, 31.63], [-0.03, 6.11, 31.46], [1.98, 3.25, 43.49], [3.33, 6.38, 43.3], [-2.74, 6.18, 42.61], [1.64, 5.16, 41.58], [-0.08, 10.39, 40.96], [1.16, 2.63, 40.72], [1.41, 5.02, 38.85], [-3.81, 5.37, 38.63], [0.94, 2.49, 38.03], [3.15, 4.16, 36.92], [-0.69, 1.28, 36.32], [-1.62, 7.04, 36.09], [2.92, 4.01, 34.25], [-0.13, 1.67, 33.99], [-1.85, 6.89, 33.37], [2.52, 5.87, 32.35], [-3.55, 5.66, 31.65], [2.13, 3.39, 31.46]], "relaxed_positions_A": [[-2.14, 6.76, 6.91], [0.0, 2.68, 7.83], [0.01, 0.03, 7.83], [0.0, 9.46, 9.01], [0.0, 1.35, 9.08], [-0.0, 2.73, 10.26], [0.0, 5.38, 10.26], [2.16, 4.05, 11.35], [0.0, 1.35, 12.51], [-2.15, 8.08, 13.6], [-2.15, 5.43, 13.6], [2.15, 4.05, 14.8], [-2.15, 6.76, 14.86], [2.15, 2.73, 16.05], [2.15, 5.38, 16.05], [0.0, 4.05, 17.14], [-2.15, 6.76, 18.31], [0.0, 2.68, 19.4], [0.0, 0.03, 19.4], [0.0, 9.46, 20.59], [0.0, 1.35, 20.65], [0.0, 2.73, 21.84], [0.0, 5.38, 21.84], [2.15, 4.05, 22.93], [0.01, 1.35, 24.09], [-2.15, 8.07, 25.18], [-2.14, 5.43, 25.18], [2.16, 4.05, 26.36], [-2.13, 6.75, 26.43], [2.17, 2.73, 27.6], [2.17, 5.37, 27.6], [0.02, 9.44, 28.61], [2.16, 6.76, 6.91], [0.0, 8.08, 7.83], [0.01, 5.43, 7.83], [0.0, 4.06, 9.01], [0.0, 6.76, 9.08], [-0.0, 8.14, 10.26], [0.0, 10.78, 10.26], [-2.14, 4.05, 11.35], [0.0, 6.76, 12.51], [2.15, 8.08, 13.6], [2.15, 5.43, 13.6], [-2.15, 4.05, 14.8], [2.15, 6.76, 14.86], [-2.15, 2.73, 16.05], [-2.15, 5.38, 16.05], [0.0, 9.46, 17.14], [2.15, 6.76, 18.31], [0.0, 8.08, 19.4], [0.0, 5.43, 19.4], [0.0, 4.05, 20.59], [0.0, 6.76, 20.65], [0.0, 8.14, 21.84], [0.0, 10.79, 21.84], [-2.15, 4.05, 22.93], [0.01, 6.76, 24.09], [2.16, 8.07, 25.18], [2.15, 5.43, 25.18], [-2.12, 4.05, 26.36], [2.17, 6.75, 26.43], [-2.12, 2.73, 27.6], [-2.12, 5.37, 27.6], [0.03, 4.04, 28.67], [-0.16, 5.98, 43.56], [1.2, 9.11, 43.37], [-0.57, 3.5, 42.68], [-0.5, 7.89, 41.64], [2.09, 7.71, 41.03], [-0.97, 5.36, 40.78], [-0.72, 7.75, 38.92], [-1.64, 2.69, 38.7], [-1.19, 5.22, 38.1], [1.02, 6.89, 36.99], [-2.83, 4.01, 36.39], [0.55, 4.36, 36.16], [0.77, 6.73, 34.29], [-2.29, 4.38, 34.01], [0.31, 4.21, 33.45], [0.35, 8.58, 32.4], [-1.42, 2.98, 31.64], [-0.08, 6.09, 31.53], [1.99, 3.28, 43.56], [3.35, 6.4, 43.37], [-2.72, 6.2, 42.68], [1.65, 5.18, 41.64], [-0.06, 10.41, 41.03], [1.18, 2.66, 40.78], [1.43, 5.04, 38.92], [-3.79, 5.39, 38.7], [0.96, 2.52, 38.1], [3.17, 4.18, 36.99], [-0.68, 1.3, 36.39], [-1.6, 7.07, 36.17], [2.92, 4.03, 34.28], [-0.15, 1.68, 34.0], [-1.84, 6.91, 33.46], [2.5, 5.88, 32.38], [-3.55, 5.69, 31.65], [2.08, 3.37, 31.53]], "largest_force_eV_per_A": 0.029}, "notes_on_the_results": {"warnings": ["TaAs₂ has few states at its Fermi level, which its faces, strain or doping can therefore move, and it's calculated without spin–orbit coupling."]}, "run_times": ["structure search with the learned potential PET-MAD and D3 (100 atoms): 147 s on 16 vCPUs (AMD EPYC).", "r²SCAN+rVV10 potentials and edges of a bulk crystal in our DFT code (8 atoms): 5 s on 16 vCPUs (AMD EPYC).", "HSE06 band edges of a bulk crystal in our DFT code (8 atoms): 12 s on 16 vCPUs (AMD EPYC).", "r²SCAN+rVV10 relaxation of a slab in our DFT code, 3 runs (36 to 100 atoms): 48 to 556 s each on 16 vCPUs (AMD EPYC).", "r²SCAN+rVV10 single point of a slab in our DFT code (100 atoms): 405 s on 60 vCPUs (Intel Xeon).", "r²SCAN+rVV10 single point of a slab in our DFT code, 2 runs (36 to 64 atoms): 73 to 204 s each on 16 vCPUs (AMD EPYC)."]}